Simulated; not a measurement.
{"subject": "Segregation of Al to the (11-24)[1-100] symmetric tilt boundary of Ru (hcp)", "series": ["Guests at the (11-24)[1-100] symmetric tilt boundary of Ru (hcp), in which the guest changes", "Al at the grain boundaries of Ru (hcp), in which the boundary changes", "Al at the (11-24)[1-100] symmetric tilt boundary of hcp metals, in which the host changes"], "method": "Plane-wave PAW r²SCAN, at a cutoff of 450 eV, with no spin–orbit coupling, zero-point energy or entropy. The periodic cell has 120 sites and one guest for every 0.65 nm² of the boundary, 8.3 Å from its images. Its size is fixed, and its second boundary, whose atoms are held, is 12.9 Å away. The learned potential PET-MAD proposed forms at the boundary from 20 starts. r²SCAN relaxed 6 of those forms, mostly the likeliest to be lowest. The perfect crystal, in a cell of 96 sites, was searched likewise. The starts had the guest both on sites and in holes, and an atom that it replaces goes to the perfect crystal. A guest beside a vacancy wasn't tried, and a large one may lie lower there. Relaxations ran to 0.015 eV/Å, looser than the program's default, on 6 k-points with a Gaussian smearing of 0.25 eV. Each energy is a single point on 34 k-points, at a smearing of 0.15 eV, with a search for lower electronic states, extrapolated to no smearing. In those the program solves a few k-points and interpolates to the rest, which isn't its default, and the search's trials take a coarser mesh. The other cells' meshes are about as dense. The other methods are such single points on r²SCAN's lowest structures, scaled to their own volume of Ru: PBEsol (360 eV, lengths × 0.9954) and RPBE (360 eV, lengths × 1.0116). Neighbours are an element's atoms up to 1.25 times as far as its nearest. A segregation energy is a form's energy less that of the guest's lowest form in the perfect crystal, so a negative one means that the boundary binds it. Whether the guest would dissolve or precipitate isn't tested.", "known_errors": "In our tests on 14 cases in metals, twice the area moved the lowest segregation energy by 0.04 eV on average (6% of the mean size, and at most 0.20 eV), and the change in the work of separation by 0.05 eV on average (5% of the mean size, and at most 0.39 eV). Harder searches on other potentials found a form over 0.05 eV lower, in the bulk or at the boundary, in none of 40 random cases, and on the faces in 1 of 40.", "lab_check": "This sort missed its lab check, of segregation energies in metals. Differences between guests' enthalpies in one metal were off by 0.43 eV, or 139% of their measured size. The median of three of our higher-energy boundaries stood for a polycrystal. Ours is the lowest site's energy at 0 K, while a measurement is made hot, and averages over many sites.", "clean_boundary": {"method": "r²SCAN", "crystal": "hcp", "disorientation_deg": 76.47, "energy_J_m2": 1.985, "excess_volume_A": 0.33, "work_of_separation_J_m2": 5.03, "roomiest_hole_radius_A": 2.19, "roomiest_hole_radius_in_the_bulk_A": 1.89, "repeat_in_coincidence_cells": 1, "found_by": "A search of 1,062 trials on interatomic potentials, ranked by the learned PET-MAD, varied the grains' slide, the boundary's number of atoms and its repeat, at the crystal's composition. r²SCAN relaxed the lowest candidates, and this is the lowest of those that ended soundly, or the simplest that ties with it."}, "in_the_perfect_crystal": [{"form": "in place of Ru", "r²SCAN": {"site_without_the_guest": {"neighbours": "12 Ru at a mean 2.67 Å", "Voronoi_volume_A3": 13.5}, "guest_to_neighbours_A": {"Ru": [2.67, 2.67, 2.67, 2.67, 2.67, 2.67, 2.72, 2.72, 2.72, 2.72, 2.72, 2.72]}, "guest_Voronoi_volume_A3": 13.8, "largest_move_of_the_host_A": 0.03, "guest_Bader_charge_e": 2.05}}], "at_the_boundary": [{"form": "in place of Ru, 1.2 Å from the plane", "such_places_per_nm2": 12.4, "r²SCAN": {"site_without_the_guest": {"neighbours": "10 Ru at a mean 2.63 Å", "Voronoi_volume_A3": 14.0}, "guest_to_neighbours_A": {"Ru": [2.37, 2.51, 2.56, 2.58, 2.66, 2.66, 2.67, 2.75, 2.81, 2.82]}, "guest_Voronoi_volume_A3": 14.2, "guest_Bader_charge_e": 2.01}}, {"form": "in place of Ru, on the plane (the roomiest site)", "such_places_per_nm2": 6.2, "r²SCAN": {"site_without_the_guest": {"neighbours": "12 Ru at a mean 2.77 Å", "Voronoi_volume_A3": 15.5}, "guest_to_neighbours_A": {"Ru": [2.73, 2.73, 2.76, 2.76, 2.78, 2.78, 2.79, 2.79, 2.83, 2.83, 2.83, 2.84]}, "guest_Voronoi_volume_A3": 15.8, "largest_move_of_the_host_A": 0.05, "guest_Bader_charge_e": 1.74}}, {"form": "in place of Ru, 3.6 Å from the plane (the tightest site)", "such_places_per_nm2": 12.4, "r²SCAN": {"site_without_the_guest": {"neighbours": "12 Ru at a mean 2.67 Å", "Voronoi_volume_A3": 13.4}, "guest_to_neighbours_A": {"Ru": [2.54, 2.58, 2.6, 2.64, 2.65, 2.69, 2.71, 2.72, 2.74, 2.74, 2.82, 2.82]}, "guest_Voronoi_volume_A3": 13.7, "largest_move_of_the_host_A": 0.06, "guest_Bader_charge_e": 2.05}}, {"form": "in place of Ru, 1.8 Å from the plane", "such_places_per_nm2": 12.4, "r²SCAN": {"site_without_the_guest": {"neighbours": "11 Ru at a mean 2.68 Å", "Voronoi_volume_A3": 14.6}, "guest_to_neighbours_A": {"Ru": [2.59, 2.66, 2.67, 2.7, 2.7, 2.71, 2.72, 2.74, 2.8, 2.8, 2.81]}, "guest_Voronoi_volume_A3": 15.1, "largest_move_of_the_host_A": 0.08, "guest_Bader_charge_e": 1.94}}, {"form": "interstitial, on the plane", "such_places_per_nm2": 6.2, "r²SCAN": {"nearest_site_of_the_clean_cell_A": 2.07, "guest_to_neighbours_A": {"Ru": [2.32, 2.32, 2.45, 2.45, 2.46, 2.46, 2.49, 2.62, 2.71]}, "guest_Voronoi_volume_A3": 11.8, "largest_move_of_the_host_A": 0.27, "guest_Bader_charge_e": 2.18}}, {"form": "in place of Ru, 2.6 Å from the plane", "such_places_per_nm2": 12.4, "r²SCAN": {"site_without_the_guest": {"neighbours": "12 Ru at a mean 2.68 Å", "Voronoi_volume_A3": 13.6}, "guest_to_neighbours_A": {"Ru": [2.55, 2.57, 2.65, 2.66, 2.67, 2.67, 2.67, 2.72, 2.72, 2.78, 2.8, 2.85]}, "guest_Voronoi_volume_A3": 13.7, "largest_move_of_the_host_A": 0.11, "guest_Bader_charge_e": 2.05}}], "cohesion": {"method": "The cell is parted at the weakest cut that was found for the clean boundary (others may be as weak) by 13 Å of vacuum, with a dipole correction, and relaxed. The change in the work of separation is the guest's energy on the faces less that in its lowest form at the boundary (Rice and Wang's measure), so a positive one strengthens it and a negative one embrittles it. This is ideal brittle parting, with no plasticity, and it matters only as far as the guest gathers there. r²SCAN relaxed 3 of the potential's forms on the faces. Some places that would also draw an added Ru atom out of the perfect crystal aren't counted for an added guest.", "lab_check": "This sort passed its lab check, of the sign of a guest's effect on cohesion in metals. Most of those measurements are loose, and the size of the change is unchecked.", "doubts": ["Some of these results are doubtful; see the notes after them."], "with_the_guest_in_its_lowest_form_on_or_just_under_either_face": {"form": "in place of Ru, in the outermost plane of a face", "r²SCAN": {"site_without_the_guest": {"neighbours": "6 Ru at a mean 2.61 Å"}, "guest_to_neighbours_A": {"Ru": [2.57, 2.57, 2.57, 2.66, 2.68, 2.75]}, "largest_move_of_the_host_A": 0.07, "guest_Bader_charge_e": 1.35, "change_in_work_function_eV": 0.02, "segregation_energy_eV": -1.4}, "change_in_work_of_separation_eV_per_guest": {"r²SCAN": -0.89, "PBEsol": -1.06, "RPBE": -0.78}, "at_this_coverage": {"r²SCAN": {"J_m2": -0.22, "percent_of_the_clean_work": -4.4}}, "agreement": "The methods agree on the sign. In r²SCAN, PBEsol and RPBE it lowers the work of separation of the boundary. They span 0.28 eV, or 26% of the largest."}, "with_the_guest_left_where_that_cut_finds_it": "the same form", "notes_on_the_results": {"doubts": ["In r²SCAN, on the faces, the cell without the guest is magnetic, which may be an artefact."]}}, "structure": {"about": "The lowest form at the boundary, relaxed in r²SCAN, in Å, from the guest outwards. The boundary is normal to z.", "cell": [[4.684, -6.886, 0.0], [4.684, 6.886, 0.0], [0.0, 0.0, 25.767]], "atoms": "Al 0.00 0.00 0.00; Ru 0.01 -0.01 2.37; Ru -0.79 0.28 -2.36; Ru 1.61 1.35 -1.46; Ru 0.01 -2.14 -1.44; Ru -2.37 -1.05 -0.59; Ru -0.79 2.47 -0.62; Ru 2.39 -1.04 -0.59; Ru -2.27 0.98 1.20; Ru 2.33 0.99 1.23; Ru -0.76 -2.42 1.23; Ru 1.58 -0.80 -3.12; Ru -3.06 1.33 -1.41; Ru 1.56 3.42 0.03; Ru 1.58 -3.44 0.04; Ru -2.31 -1.03 2.97; Ru -0.77 2.42 2.97; Ru 2.39 -1.03 2.96; Ru 0.02 2.63 -3.13; Ru 1.62 1.30 3.82; Ru -0.02 -2.13 3.82; Ru 1.58 3.43 2.36; Ru -0.75 -1.85 -3.99; Ru 1.57 -3.45 2.36; Ru -3.10 -0.81 -3.13; Ru 3.88 0.28 -2.36; Ru -0.79 -4.45 -0.56; Ru -2.29 -3.17 -2.35; Ru 2.40 -3.17 -2.36; Ru -0.76 4.43 1.20; Ru -0.79 0.26 4.75; Ru 0.03 0.52 -4.82; Ru -2.33 1.59 -4.00; Ru 2.36 1.59 -4.01; Ru 0.00 4.81 -1.42; Ru -3.07 1.31 3.82; Ru -4.66 0.00 2.36; Ru 0.02 -4.24 -3.12; Ru -0.78 -4.47 2.97; Ru 1.59 -0.81 5.53; Ru 1.58 -2.93 -4.81; Ru -0.01 4.75 3.82; Ru 0.02 2.63 5.53; Ru 3.89 0.25 4.76; Ru -2.31 -0.53 -5.68; Ru -2.29 -3.19 4.76; Ru 2.37 -0.53 -5.67; Ru 2.40 -3.19 4.75; Ru -3.10 -0.82 5.53; Ru -0.77 2.91 -5.67; Ru 1.58 3.96 -4.81; Ru -0.75 5.03 -3.99; Ru 0.02 -1.60 -6.50; Ru -0.75 -1.87 6.38; Ru 0.02 -6.85 0.05; Ru 1.59 1.83 -6.49; Ru -2.33 1.57 6.37; Ru -0.76 -3.97 -5.68; Ru 0.02 -4.26 5.53; Ru 2.36 1.57 6.38; Ru 0.02 0.50 7.20; Ru -3.10 1.84 -6.50; Ru -0.76 0.78 -7.35; Ru 1.58 -2.94 7.21; Ru 0.03 -6.36 -4.81; Ru -0.75 5.02 6.38; Ru -2.32 -2.66 -7.35; Ru 2.36 -2.66 -7.35; Ru 1.55 -0.28 -8.13; Ru 0.02 5.27 -6.49; Ru 1.58 3.95 7.20; Ru 3.93 0.78 -7.35; Ru -2.31 -0.54 8.07; Ru 2.37 -0.54 8.07; Ru -0.76 2.90 8.07; Ru -3.14 -0.28 -8.13; Ru 0.06 3.16 -8.13; Ru 0.06 -3.73 -8.13; Ru -0.76 -3.98 8.07; Ru 0.01 -1.61 8.89; Ru -0.73 -1.34 -9.07; Ru 1.59 1.83 8.89; Ru -3.09 1.83 8.89; Ru 2.33 2.10 -9.07; Ru -2.35 2.10 -9.07; Ru 0.03 -6.38 7.21; Ru -0.76 0.77 9.74; Ru 0.04 0.99 -9.91; Ru 1.56 -2.45 -9.91; Ru 0.01 5.27 8.89; Ru -2.32 -2.67 9.74; Ru 2.36 -2.67 9.74; Ru 3.93 0.77 9.74; Ru 1.55 -0.29 10.52; Ru -0.73 5.54 -9.07; Ru -2.32 -0.03 -10.52; Ru 2.37 -0.03 -10.52; Ru 1.56 4.43 -9.91; Ru -3.14 -0.29 10.52; Ru 0.06 3.15 10.52; Ru -0.76 3.42 -10.52; Ru -0.76 -3.47 -10.52; Ru 0.06 -3.73 10.52; Ru 0.04 -5.89 -9.91; Ru -0.73 -1.35 11.46; Ru 0.03 -1.02 -11.69; Ru 2.34 2.10 11.46; Ru -2.35 2.10 11.46; Ru 1.58 2.42 -11.69; Ru 0.04 0.99 12.30; Ru 1.58 -4.46 -11.69; Ru 1.56 -2.45 12.30; Ru -0.73 5.54 11.46; Ru -2.32 -0.03 -12.85; Ru 2.37 -0.03 -12.85; Ru 0.03 5.87 -11.69; Ru 1.56 4.43 12.30; Ru -0.76 3.42 -12.85; Ru -0.76 -3.47 -12.85; Ru 0.04 -5.89 12.30"}, "run_times": ["relaxations with the learned potential PET-MAD, which propose the guest's sites, 3 runs (96 to 120 atoms): 74 to 134 s each on 16 vCPUs (AMD EPYC, Intel Xeon).", "r²SCAN relaxation, 11 runs (96 to 121 atoms): 79 to 537 s each on 8 vCPUs (AMD EPYC, Intel Xeon).", "r²SCAN single point, with a search for lower electronic states, in the DFT code, 2 runs (96 atoms): 659 to 691 s each on 8 vCPUs (AMD EPYC).", "PBEsol stresses of the perfect crystal, for its lattice, in the DFT code (2 atoms): 13 s on 16 vCPUs (AMD EPYC).", "PBEsol single point, with a search for lower electronic states, in the DFT code, 2 runs (96 atoms): 295 to 441 s each on 8 vCPUs (AMD EPYC).", "RPBE stresses of the perfect crystal, for its lattice, in the DFT code (2 atoms): 13 s on 16 vCPUs (AMD EPYC).", "RPBE single point, with a search for lower electronic states, in the DFT code, 2 runs (96 atoms): 255 to 530 s each on 8 vCPUs (AMD EPYC).", "r²SCAN single point, with a search for lower electronic states, in the DFT code, 2 runs (120 atoms): 40 to 103 s each on one H200.", "r²SCAN single point, with a search for lower electronic states, in the DFT code, 6 runs (120 to 121 atoms): 636 to 1,070 s each on 16 vCPUs (AMD EPYC, Intel Xeon).", "PBEsol single point, with a search for lower electronic states, in the DFT code, 2 runs (120 atoms): 270 to 327 s each on 16 vCPUs (AMD EPYC, Intel Xeon).", "RPBE single point, with a search for lower electronic states, in the DFT code, 2 runs (120 atoms): 363 to 484 s each on 16 vCPUs (AMD EPYC, Intel Xeon).", "r²SCAN relaxation, 5 runs (120 atoms): 558 to 1,007 s each on 16 vCPUs (AMD EPYC, Intel Xeon).", "r²SCAN single point, with a search for lower electronic states, in the DFT code, 4 runs (120 atoms): 121 to 133 s each on one H100.", "r²SCAN relaxation, 2 runs (120 atoms): 25 to 27 s each on one H100.", "PBEsol single point, with a search for lower electronic states, in the DFT code (120 atoms): 30 s on one H100.", "PBEsol single point, with a search for lower electronic states, in the DFT code (120 atoms): 29 s on one H200.", "RPBE single point, with a search for lower electronic states, in the DFT code (120 atoms): 47 s on one H100.", "RPBE single point, with a search for lower electronic states, in the DFT code (120 atoms): 47 s on one H200."]}